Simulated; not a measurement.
{"material": "amorphous Al₇₃Si₁₇Sc₁₀ oxide", "family": "silicate, aluminate and oxynitride glasses", "design": {"Al": 73, "Mg": 0, "Sr": 0, "La": 0, "Y": 0, "Sc": 10, "Ta": 0, "Ti": 0, "nitrogen": 0}, "nominal_atomic_percent": {"Al": 28.24, "Si": 6.58, "Sc": 3.87, "O": 61.31}, "method": "One small cell of this glass, which a learned potential quenched from the melt. r²SCAN in the DFT code relaxed the atoms without spin, in a cell whose volume the potential had set, and HSE06 was run on the result. A gap lies between a cell's highest filled and lowest empty levels at Γ, so tail and defect states count. The formation energy is from the elements' crystals and O₂ and N₂ molecules, with no correction. The quench is many orders of magnitude faster than any real melt's, and the glass has no hydrogen or pores, so a deposited film may be denser or lighter. This composition may crystallise or unmix when it is really melted.", "check_against_measurements": "None of these values has been checked against measurements.", "atoms_in_the_cell": {"Al": 23, "O": 51, "Sc": 3, "Si": 6}, "shows_crystalline_order": false, "formation_energy_ev_per_atom": -3.115, "r2scan_gap_ev": 4.578, "hse06_gap_ev": 5.763, "relaxation": {"converged": true, "steps": 17, "energy_change_ev": -0.344, "largest_force_left_ev_per_angstrom": 0.015}, "structure_from_the_learned_potential": {"cubic_cell_side_angstrom": 10.007, "positions_angstrom": {"Al": [[7.168, 6.752, 2.849], [6.485, 3.779, 6.988], [3.256, 4.065, 9.429], [1.68, 2.35, 5.825], [9.505, 1.086, 3.614], [8.578, 8.518, 5.039], [1.329, 5.21, 4.482], [1.68, 7.739, 5.301], [5.7, 8.18, 5.544], [9.73, 7.051, 9.499], [4.423, 5.636, 2.052], [0.367, 4.084, 8.537], [9.083, 4.056, 2.337], [6.573, 9.874, 3.35], [5.455, 5.686, 5.231], [1.874, 3.594, 1.595], [3.884, 0.636, 4.542], [0.05, 9.414, 7.451], [7.417, 8.539, 0.659], [2.73, 8.006, 0.15], [3.328, 6.641, 7.303], [4.043, 3.605, 4.598], [9.21, 2.254, 6.748]], "O": [[8.706, 4.601, 0.7], [7.638, 0.221, 0.15], [6.473, 8.015, 9.267], [0.812, 3.009, 7.194], [3.008, 8.698, 5.913], [5.362, 9.636, 4.642], [2.932, 1.132, 6.014], [8.169, 0.015, 4.153], [1.154, 7.303, 0.519], [8.694, 7.403, 3.682], [4.372, 5.156, 3.768], [2.3, 3.721, 4.886], [9.999, 5.738, 8.451], [6.134, 5.873, 1.578], [0.18, 1.659, 5.168], [7.907, 4.869, 3.476], [6.077, 7.025, 4.242], [9.033, 2.393, 2.649], [8.673, 7.35, 0.965], [3.538, 4.282, 1.231], [0.163, 8.541, 5.854], [1.562, 0.081, 7.86], [3.934, 6.959, 0.928], [1.932, 1.928, 1.973], [8.779, 3.195, 8.491], [7.117, 5.385, 5.971], [5.228, 1.001, 9.886], [2.483, 9.574, 0.839], [9.148, 8.451, 8.571], [1.535, 3.807, 9.836], [6.925, 2.828, 0.438], [3.064, 8.093, 8.36], [6.717, 8.483, 2.25], [1.453, 6.918, 3.766], [2.127, 6.199, 6.081], [9.797, 4.966, 5.268], [7.938, 3.175, 5.877], [4.485, 2.127, 3.98], [3.808, 5.487, 8.574], [5.013, 4.105, 6.004], [2.844, 9.854, 3.424], [3.717, 2.665, 8.549], [0.823, 4.556, 2.672], [7.273, 8.526, 6.259], [8.821, 0.647, 7.284], [6.198, 2.12, 7.655], [4.873, 6.898, 6.451], [4.497, 0.145, 7.658], [0.443, 9.843, 2.626], [6.297, 1.149, 2.3], [6.682, 4.708, 8.661]], "Sc": [[5.536, 6.326, 9.59], [7.282, 9.541, 8.05], [0.234, 7.738, 2.344]], "Si": [[4.868, 1.576, 8.411], [8.261, 4.635, 5.086], [2.978, 9.67, 7.234], [6.545, 1.318, 0.759], [7.778, 3.881, 9.604], [2.011, 0.342, 2.15]]}}, "structure_relaxed_by_dft": {"cubic_cell_side_angstrom": 10.007, "positions_angstrom": {"Al": [[7.15, 6.719, 2.951], [6.429, 3.855, 6.963], [3.327, 3.976, 9.545], [1.572, 2.461, 5.662], [9.449, 1.063, 3.584], [8.528, 8.517, 5.109], [1.248, 5.231, 4.425], [1.655, 7.682, 5.425], [5.603, 8.323, 5.608], [9.821, 6.977, 9.583], [4.385, 5.691, 2.104], [0.393, 4.058, 8.519], [8.951, 4.01, 2.358], [6.568, 9.832, 3.291], [5.401, 5.821, 5.309], [1.78, 3.651, 1.596], [4.005, 0.861, 4.258], [0.119, 9.423, 7.493], [7.535, 8.417, 0.76], [2.705, 7.977, 0.198], [3.315, 6.549, 7.445], [4.025, 3.755, 4.587], [9.178, 2.243, 6.769]], "O": [[8.642, 4.495, 0.706], [7.945, 0.085, 0.366], [6.629, 7.895, 9.347], [0.812, 3.042, 7.117], [2.939, 8.797, 5.795], [5.36, 9.758, 4.606], [2.937, 1.328, 5.732], [8.132, 9.99, 4.14], [1.19, 7.196, 0.682], [8.685, 7.38, 3.767], [4.325, 5.336, 3.835], [2.258, 3.779, 4.734], [10.0, 5.702, 8.48], [6.115, 5.838, 1.639], [0.107, 1.676, 5.127], [7.843, 4.886, 3.523], [6.061, 7.142, 4.332], [8.856, 2.342, 2.646], [8.753, 7.227, 1.049], [3.463, 4.329, 1.34], [0.128, 8.522, 5.913], [1.605, 0.233, 7.683], [3.988, 7.006, 0.973], [1.774, 1.984, 1.978], [8.829, 3.13, 8.502], [7.074, 5.429, 5.993], [5.776, 0.569, 9.433], [2.36, 9.602, 0.744], [9.289, 8.422, 8.645], [1.57, 3.781, 9.805], [6.897, 2.669, 0.319], [2.906, 7.853, 8.49], [6.737, 8.395, 2.282], [1.461, 6.928, 3.84], [2.144, 6.172, 6.172], [9.77, 5.008, 5.292], [7.936, 3.231, 5.908], [4.605, 2.382, 3.852], [3.932, 5.335, 8.63], [4.916, 4.241, 6.043], [2.983, 9.997, 3.227], [3.906, 2.471, 8.956], [0.676, 4.571, 2.666], [7.208, 8.596, 6.337], [8.84, 0.621, 7.344], [6.113, 2.194, 7.464], [4.814, 7.012, 6.528], [4.372, 0.208, 7.481], [0.465, 9.828, 2.677], [6.097, 0.961, 2.11], [6.709, 4.665, 8.668]], "Sc": [[5.549, 6.3, 9.676], [7.421, 9.427, 8.205], [0.256, 7.73, 2.421]], "Si": [[4.974, 1.485, 8.331], [8.238, 4.683, 5.129], [2.911, 0.03, 6.814], [6.716, 1.13, 0.675], [7.771, 3.783, 9.572], [1.966, 0.393, 2.065]]}}, "run_times": ["a learned potential's quench at 7 K/ps in LAMMPS, 4 melts to a run, 4 runs (398 to 401 atoms): 3,491 to 3,526 s each on 4 vCPUs (AMD EPYC).", "a learned potential's quench of 6 small cells in LAMMPS (80 atoms): 229 s on 4 vCPUs (AMD EPYC).", "r²SCAN relaxation, 6 runs (80 to 83 atoms): 19 to 98 s each on 16 vCPUs (Intel Xeon).", "r²SCAN single point, 6 runs (80 to 83 atoms): 7 to 11 s each on 16 vCPUs (Intel Xeon).", "HSE06 single point, 6 runs (80 to 83 atoms): 16 to 26 s each on 16 vCPUs (Intel Xeon)."]}